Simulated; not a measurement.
{"material": "Pm-3m ScPt₃(100) on Amm2 BaTiO₃(100)", "family": "metals on semiconductors and insulators", "design": {"substrate": "BaTiO3 Amm2", "film": "ScPt3", "fit": 1}, "method": "One abrupt interface between two stoichiometric slabs in vacuum, at 0 K, with the film strained to the substrate. Indices are on the axes of each space group's standard setting. Each crystal was relaxed beforehand in r²SCAN+rVV10 in VASP. The learned potential PET-MAD ranked its faces and endings, and with D3 chose the arrangement, and but for magnetic metals and some other magnets set the film's thinning and inner displacements and each slab's far face, which DFT holds as they are. r²SCAN+rVV10 in our DFT code (PAW, 480 eV, dipole correction) relaxed up to 6 Å on each side of the interface, and the same atoms of each slab alone, for up to three pairs of endings. The values are those of the pair with the highest work of separation less the cost of its two cuts, which is the potential's less what the bare slabs gain in DFT. Band edges are those of the unstrained bulk crystals in HSE06, plus any spin–orbit shift from r²SCAN in VASP, lined up by the atoms' potentials in each slab's middle, and followed to the interface along any field there.", "check_against_measurements": {"summary": "The barriers were compared with published measurements on 249 pairs, whatever face was measured and with a pair's two barriers related by its measured gap, and were 0.45 eV off for electrons and 0.53 for holes (root mean square), with the largest misses on wide gaps. Their differences between two substrates under one metal beat predicting none, though for electrons only narrowly without the gaps of over 5 eV, but those between two metals on one substrate didn't: they were 0.44 eV off against 0.38, though 70% of those measured at 0.2 eV or more had the right sign. The works were compared with those of 62 pairs, mostly from liquid drops on ceramics or glass and then raised by 28% (the median by which the solid metals' calculated surface energies exceed their liquids' measured surface tensions), and were 0.76 J/m² too high on average, most of all on nitrides, SiC and diamond, and their differences were worse than predicting none (1.04 against 0.54 J/m²). The dipole is unchecked. Where two metals' barriers were calculated to differ by 0.65 eV or more, the measured difference was typically a third of that, so a ranking of metals is the calculation's, and may not hold in real contacts. The 25 electron barriers that were calculated at 0.6 eV or less, with 1.5 eV or more for holes, were 0.5 eV too low on average. About a fifth of the library was added after this comparison: most of its magnets, ordered alloys and semimetals, every crystal of over 24 atoms, and those with Pr, Nd or a noble gas. Eleven electron barriers with those metals, seven of them Cr's, were then 0.77 eV off, or 0.43 without Cr on BN, which was 2.2 eV too low. Three more were stopped unfinished.", "properties": {"electron barrier": {"bar": "missed, with an error in a change of substrate of 0.63 eV, against a bar of 0.40 and 1.31 for predicting no change", "least_change_taken_as_resolved": "0.65 eV"}, "hole barrier": {"bar": "missed, with an error in a change of substrate of 0.80 eV, against a bar of 0.40 and 1.71 for predicting no change", "least_change_taken_as_resolved": "0.8 eV"}}, "failed": {"a barrier's change between two metals on one substrate": "an error of 0.44 eV, against a bar of 0.40 and 0.38 for predicting no change", "work of separation": "an error in a change of 1.04 J/m², against a bar of 0.45 and 0.54 for predicting no change"}}, "known_limit": "Against measurements of liquid metals on crystals with a gap, this method's works of separation did worse than predicting no change. They are those of ideal, clean faces, and can be many times the measured ones, above all on diamond, SiC and nitrides.", "warnings": ["Nothing tests how far the two crystals would react in time, or whether this interface could be grown. Other faces, endings or oxygen contents can give very different values."], "substrate": {"formula": "BaTiO3", "space_group": "Amm2", "lattice_lengths_A": [3.972, 5.668, 5.683], "face": "(100)", "cells_in_the_ending": 1, "outer_planes_before_relaxing": "TiO₂, BaO at 2.0 Å", "on_the_relaxed_bare_face": "each element's outermost atom lies at a depth of 0.0 Å for O, 0.1 Å for Ti and 1.9 Å for Ba", "hse06_gap_eV": 3.52, "r2scan_rvv10_gap_without_spin_orbit_coupling_eV": 2.44, "spin_orbit_coupling_included": true, "bare_ionisation_energy_eV": 7.5, "bare_electron_affinity_eV": 3.99}, "film": {"formula": "ScPt3", "space_group": "Pm-3m", "lattice_lengths_A": [3.973, 3.973, 3.973], "face": "(100)", "cells_in_the_ending": 1, "outer_planes_before_relaxing": "ScPt, Pt₂ at 2.0 Å", "on_the_relaxed_bare_face": "each element's outermost atom lies at a depth of 0.0 Å for Sc and 0.0 Å for Pt", "note": "The lattice lengths are the unstrained crystal's, and the bare levels the strained film's.", "bare_work_function_eV": 4.6}, "fit": "1 cell of ScPt₃(100) on 1 of BaTiO₃(100), with [001] along [011], in 16.1 Å² and 37 atoms; the film is strained by +1.1% and +0.9% in the plane and −0.9% along its normal", "values": {"electron_barrier_eV": 0.42, "hole_barrier_eV": 3.09, "work_of_separation_J_per_m2": 2.24, "shortest_distance_across_A": 2.28, "interface_dipole_eV": 0.19}, "standard_errors": {}, "definitions": {"electron_barrier_eV": "The substrate's conduction edge less the Fermi level.", "hole_barrier_eV": "The Fermi level less the substrate's valence edge.", "work_of_separation_J_per_m2": "The energy to part the interface into two relaxed slabs, with the film still strained.", "shortest_distance_across_A": "The shortest distance between an atom of the substrate and one of the film.", "interface_dipole_eV": "How far joining raises the film's levels against the substrate's, from where a common vacuum level puts them."}, "search": ["the learned potential PET-MAD, with D3's dispersion, relaxed 32 placings of 4 pairs of endings, and has a work of separation of 2.66 J/m² for this one", "BaTiO₃ ends, before relaxing and in one cell of its face, in TiO₂, BaO at 2.0 Å", "ScPt₃ ends, before relaxing and in one cell of its face, in ScPt, Pt₂ at 2.0 Å"], "other_endings": ["in the same DFT with ScPt₃ ending in Pt₂, ScPt at 2.0 Å, which ranks 0.41 J/m² behind: electron barrier 0.70 eV, hole barrier 2.82 eV, dipole +0.58 eV and work of separation 1.83 J/m², with a bare work function of 5.27 eV for ScPt₃ and Pt–O nearest across (its joined cell's furthest atom, of Pt, moved 0.14 Å)", "in the same DFT with BaTiO₃ ending in BaO, TiO₂ at 2.0 Å, which ranks 0.60 J/m² behind: electron barrier 0.20 eV, hole barrier 3.32 eV, dipole +4.00 eV and work of separation 1.65 J/m², with a bare ionisation energy of 3.91 eV for BaTiO₃ and Sc–O nearest across (its joined cell's furthest atom, of Sc, moved 0.31 Å; less sure, for charge in r²SCAN's own bands)"], "bonding": "shortest distance across 2.28 Å (Sc–O, the film's atom first); contacts within 1.17 times their covalent radii and 0.7 Å of both atoms' shortest: Sc–O 12.4 per nm² at 2.28–2.34 Å, Pt–Ti 6.2 per nm² at 2.45 Å", "structure": {"cell_A": [[4.013, 0.0, 0.0], [0.011, 4.013, 0.0], [0.0, 0.0, 43.2]], "symbols": "Ba O Ti O O Ba O Ti O O Ba O Ti O O Ba O Ti O O Ba O Ti O O Pt Pt Sc Pt Pt Pt Sc Pt Pt Pt Sc Pt", "substrate_atoms": 25, "positions_from_the_learned_potential_A": [[0.02, 4.01, 6.75], [2.07, 2.06, 6.71], [1.98, 1.97, 8.6], [2.05, 0.07, 8.61], [0.07, 2.05, 8.61], [0.01, 0.0, 10.65], [2.07, 2.06, 10.64], [1.97, 1.97, 12.61], [2.06, 0.08, 12.61], [0.09, 2.06, 12.61], [0.01, 0.01, 14.6], [2.07, 2.06, 14.6], [1.97, 1.97, 16.58], [2.06, 0.08, 16.58], [0.09, 2.06, 16.58], [0.01, 0.01, 18.57], [2.07, 2.06, 18.57], [1.97, 1.96, 20.53], [2.06, 0.09, 20.56], [0.09, 2.06, 20.56], [0.01, 0.02, 22.5], [2.06, 2.06, 22.54], [1.99, 2.0, 24.57], [2.19, 0.06, 24.62], [0.07, 2.14, 24.62], [1.93, 3.98, 36.49], [3.93, 1.98, 36.49], [3.94, 3.98, 34.67], [1.92, 1.98, 34.6], [1.93, 3.98, 32.66], [3.93, 1.98, 32.66], [3.94, 3.99, 30.71], [1.92, 1.98, 30.72], [1.94, 3.99, 28.76], [3.95, 1.98, 28.76], [3.83, 3.92, 26.21], [1.94, 1.99, 27.03]], "relaxed_positions_A": [[0.02, 4.01, 6.75], [2.07, 2.06, 6.71], [1.98, 1.97, 8.6], [2.05, 0.07, 8.61], [0.07, 2.05, 8.61], [0.01, 0.0, 10.65], [2.07, 2.06, 10.64], [1.97, 1.97, 12.61], [2.06, 0.08, 12.61], [0.09, 2.06, 12.61], [0.01, 0.01, 14.6], [2.07, 2.06, 14.6], [1.97, 1.97, 16.58], [2.06, 0.08, 16.58], [0.09, 2.06, 16.58], [0.01, 0.01, 18.57], [2.07, 2.06, 18.57], [1.98, 1.97, 20.56], [2.06, 0.09, 20.56], [0.09, 2.06, 20.56], [0.03, 0.03, 22.52], [2.06, 2.06, 22.54], [2.02, 2.03, 24.57], [2.23, 0.09, 24.6], [0.09, 2.21, 24.6], [1.89, 3.93, 36.48], [3.89, 1.92, 36.48], [3.9, 3.93, 34.66], [1.88, 1.92, 34.59], [1.88, 3.93, 32.65], [3.89, 1.92, 32.65], [3.9, 3.93, 30.71], [1.88, 1.93, 30.71], [1.89, 3.94, 28.74], [3.9, 1.93, 28.74], [3.79, 3.84, 26.26], [1.9, 1.94, 27.02]], "largest_force_eV_per_A": 0.067}, "run_times": ["structure search with the learned potential PET-MAD and D3 (37 atoms): 110 s on 16 vCPUs (AMD EPYC).", "r²SCAN+rVV10 potentials and edges of a bulk crystal in our DFT code (5 atoms): 17 s on 16 vCPUs (Intel Xeon).", "HSE06 band edges of a bulk crystal in our DFT code (5 atoms): 19 s on 16 vCPUs (Intel Xeon).", "r²SCAN+rVV10 relaxation of a slab in our DFT code, 7 runs (12 to 37 atoms): 26 to 98 s each on 16 vCPUs (AMD EPYC).", "r²SCAN+rVV10 single point of a slab in our DFT code, 7 runs (12 to 37 atoms): 11 to 143 s each on 16 vCPUs (AMD EPYC, Intel Xeon)."]}